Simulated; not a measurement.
{"series": "Ordered monolayers: R–SO₃H → RSO₃* + ½ H₂; bare Ni(111); 3.21 molecules per nm²", "what_changes": "the tail", "about": "These values are gathered from the members' own records, and the series may have further members that aren't given here. A pair of members is compared in the methods that have both. The methods disagree on it if two put it in opposite orders, each by more than any stated margin, and it's otherwise too close to tell if one is within that margin. Signs are counted likewise. A percentage is null where the mean size is within the margin. Agreement between methods doesn't show that they're right.", "quantities": [{"quantity": "the energy of the equation, per molecule, in eV", "methods_and_checks": ["Plane-wave PAW DFT in VASP 6.6.1, at 0 K with no vibrations. rev-vdW-DF2 relaxed the structures, and r²SCAN+rVV10, optB88-vdW and BEEF-vdW are single points on those. These calculations missed our marks against measured monolayers, as their changes of work function are off by 69 to 87%, mostly too negative, and their energies are unchecked. A second, harder search of 55 random layers found a packing over 0.1 eV lower for 3 of them, by up to 0.3 eV (16%). It moved their changes of work function, which depend strongly on the packing, by about 0.14 eV (12%) on average, and by up to 1.6 eV."], "members": [{"member": "R = butyl", "rev-vdW-DF2": -1.39, "r²SCAN+rVV10": -1.78, "optB88-vdW": -1.66, "BEEF-vdW": -1.09}, {"member": "R = phenyl", "note": "A ring has leant over, and binds the metal through its own carbons, so its values are unlike an upright layer's, which in BEEF-vdW is often the lower.", "rev-vdW-DF2": -1.88, "r²SCAN+rVV10": -2.3, "optB88-vdW": -1.95, "BEEF-vdW": -0.9}, {"member": "R = octyl", "rev-vdW-DF2": -1.65, "r²SCAN+rVV10": -2.07, "optB88-vdW": -2.05, "BEEF-vdW": -1.16}, {"member": "R = 1H,1H,2H,2H-perfluorodecyl", "rev-vdW-DF2": -1.75, "r²SCAN+rVV10": -2.38, "optB88-vdW": -2.41, "BEEF-vdW": -1.69}, {"member": "R = dodecyl", "rev-vdW-DF2": -1.98, "r²SCAN+rVV10": -2.42, "optB88-vdW": -2.53, "BEEF-vdW": -1.41}], "agreement": {"margin": 0.1, "all methods": {"on_each_member's_sign": {"agree": 5, "disagree": 0}, "on_each_pair's_order": {"agree": 3, "disagree": 4, "too_close_to_tell": 3}}, "r²SCAN+rVV10 against rev-vdW-DF2": {"on_each_member's_sign": {"agree": 5, "disagree": 0}, "on_each_pair's_order": {"agree": 6, "disagree": 0, "too_close_to_tell": 4}, "mean_difference": -0.46, "mean_absolute_difference_as_percent_of_the_mean_size": 26.6, "mean_absolute_difference_in_changes_between_members_as_percent_of_their_mean_size": 35.5}, "optB88-vdW against rev-vdW-DF2": {"on_each_member's_sign": {"agree": 5, "disagree": 0}, "on_each_pair's_order": {"agree": 6, "disagree": 1, "too_close_to_tell": 3}, "mean_difference": -0.39, "mean_absolute_difference_as_percent_of_the_mean_size": 22.5, "mean_absolute_difference_in_changes_between_members_as_percent_of_their_mean_size": 103.5}, "BEEF-vdW against rev-vdW-DF2": {"on_each_member's_sign": {"agree": 5, "disagree": 0}, "on_each_pair's_order": {"agree": 3, "disagree": 4, "too_close_to_tell": 3}, "mean_difference": 0.48, "mean_absolute_difference_as_percent_of_the_mean_size": 27.7, "mean_absolute_difference_in_changes_between_members_as_percent_of_their_mean_size": 149.6}}}, {"quantity": "the change of work function, in eV", "methods_and_checks": ["Plane-wave PAW DFT in VASP 6.6.1, at 0 K with no vibrations. rev-vdW-DF2 relaxed the structures, and r²SCAN+rVV10, optB88-vdW and BEEF-vdW are single points on those. These calculations missed our marks against measured monolayers, as their changes of work function are off by 69 to 87%, mostly too negative, and their energies are unchecked. A second, harder search of 55 random layers found a packing over 0.1 eV lower for 3 of them, by up to 0.3 eV (16%). It moved their changes of work function, which depend strongly on the packing, by about 0.14 eV (12%) on average, and by up to 1.6 eV."], "members": [{"member": "R = butyl", "rev-vdW-DF2": -0.08, "r²SCAN+rVV10": 0.0, "optB88-vdW": -0.05, "BEEF-vdW": 0.09}, {"member": "R = phenyl", "note": "A ring has leant over, and binds the metal through its own carbons, so its values are unlike an upright layer's, which in BEEF-vdW is often the lower.", "rev-vdW-DF2": -0.44, "r²SCAN+rVV10": -0.28, "optB88-vdW": -0.39, "BEEF-vdW": -0.24}, {"member": "R = octyl", "rev-vdW-DF2": 0.14, "r²SCAN+rVV10": 0.22, "optB88-vdW": 0.19, "BEEF-vdW": 0.32}, {"member": "R = 1H,1H,2H,2H-perfluorodecyl", "rev-vdW-DF2": 0.75, "r²SCAN+rVV10": 0.82, "optB88-vdW": 0.81, "BEEF-vdW": 0.94}, {"member": "R = dodecyl", "rev-vdW-DF2": 0.05, "r²SCAN+rVV10": 0.16, "optB88-vdW": 0.12, "BEEF-vdW": 0.23}], "agreement": {"margin": 0.3, "all methods": {"on_each_member's_sign": {"agree": 1, "disagree": 0, "too_close_to_tell": 4}, "on_each_pair's_order": {"agree": 6, "disagree": 0, "too_close_to_tell": 4}}, "r²SCAN+rVV10 against rev-vdW-DF2": {"on_each_member's_sign": {"agree": 1, "disagree": 0, "too_close_to_tell": 4}, "on_each_pair's_order": {"agree": 6, "disagree": 0, "too_close_to_tell": 4}, "mean_difference": 0.1, "mean_absolute_difference_as_percent_of_the_mean_size": null, "mean_absolute_difference_in_changes_between_members_as_percent_of_their_mean_size": 8.1}, "optB88-vdW against rev-vdW-DF2": {"on_each_member's_sign": {"agree": 2, "disagree": 0, "too_close_to_tell": 3}, "on_each_pair's_order": {"agree": 7, "disagree": 0, "too_close_to_tell": 3}, "mean_difference": 0.052, "mean_absolute_difference_as_percent_of_the_mean_size": null, "mean_absolute_difference_in_changes_between_members_as_percent_of_their_mean_size": 3.5}, "BEEF-vdW against rev-vdW-DF2": {"on_each_member's_sign": {"agree": 1, "disagree": 0, "too_close_to_tell": 4}, "on_each_pair's_order": {"agree": 7, "disagree": 0, "too_close_to_tell": 3}, "mean_difference": 0.184, "mean_absolute_difference_as_percent_of_the_mean_size": null, "mean_absolute_difference_in_changes_between_members_as_percent_of_their_mean_size": 2.7}}}]}